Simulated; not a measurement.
{"subject": "a clean grain boundary", "material": "RuAl (CsCl type)", "boundary": "Σ5 (310)[001] symmetric tilt boundary", "method": "Plane-wave PAW DFT in our DFT code, at 0 K, without vibrations or spin–orbit coupling. The cell is a periodic bicrystal of 52 atoms, with two equivalent boundaries about 13 Å apart. r²SCAN relaxed its atoms (to 0.01 eV/Å, from a shaken start in place of the program's test for saddles) and its third vector, with the other two held at r²SCAN's bulk lattice. The boundary's energy is the bicrystal's excess over the perfect crystal, on the same k-points in the plane. The work of separation is the energy to part one boundary into two faces in the same repeat, so it has no plastic work and no larger reconstruction. The faces are as the cut leaves them, and may keep part of the boundary. r²SCAN relaxed the faces on a coarser mesh, and their energy is on the bicrystal's. The values in PBEsol and RPBE are single points on r²SCAN's structures, scaled evenly to each method's own bulk volume. The bicrystal's mesh has 128 k-points, a Gaussian smearing of 0.15 eV is extrapolated to none, and the smooth cutoff's middle is 450 eV in r²SCAN, 450 eV in PBEsol and 450 eV in RPBE. The search for lower electronic states was on for these energies.", "search": "Potentials only proposed the structures. 759 trials, many with annealing, varied the grains' slide and the boundary's number of atoms, in repeats of up to 3 coincidence cells, at the crystal's own composition. Most ran on the learned potential NEP89, and the learned potential PET-MAD ranked the best. The first two searches, which were independent, ended on the same energy. r²SCAN relaxed 4 candidates, and this is the lowest that ended soundly, or the simplest within 0.003 J/m² plus 0.7% of it. The cut is the weakest that the potential found among 34 flat and wavy ones, with the two weakest compared in r²SCAN.", "lab_check": "Our energies of conducting compounds' boundaries have no lab check, as we found no usable measurement.", "our_tests": "These are of samples from all our crystals. Of 62 boundaries searched again, about three times as long and from other seeds, 4 fell by 3 to 5% in energy and no other by over 1%. In 30, grains 1.7 times as thick changed the energy by 1.3% on average (at most 6.5%), and the excess volume by 0.03 Å (10% of its mean). Relaxing 13 again, with no symmetry and the program's own tolerances and test for saddles, left 12 within 0.5%, while one grain of the other transformed. On six, VASP's r²SCAN was within 3% of our DFT code's in the work of separation, and in the energy within 4%, or 0.003 J/m² for a twin of 0.02.", "doubts": ["Its work of separation is an upper bound, as a larger repeat or a further search may find a weaker cut."], "geometry": {"relation": "The upper grain is the lower one turned by 180° about the boundary's normal.", "disorientation_deg": 36.9, "lower_grain's_directions": {"x": "[001]", "y": "[1-30]"}, "r²SCAN_lattice_constants_A": [2.983, 2.983, 2.983], "in_series": ["symmetric tilt about [001], at 36.9° (the tilt angle, which is 0° on (100))", "the misorientation of the (310) twin, on other planes through [001], at 0.0° (the plane's inclination to (310))"]}, "boundary_energy_J_m2": {"r²SCAN": 1.424, "PBEsol": 1.48, "RPBE": 1.311}, "work_of_separation_J_m2": {"r²SCAN": 3.66, "PBEsol": 3.85, "RPBE": 3.11}, "agreement": "The methods agree on the sign of the boundary's energy, and span 12% of r²SCAN's value. The methods agree on the sign of the work of separation, and span 20% of r²SCAN's value.", "r²SCAN_form": {"about": "A bond joins unlike atoms within 3.23 Å, so any between like atoms go uncounted. An atom is disturbed if its nearest shells, of twelve or more atoms, lie, as a root mean square, over a tenth of the shortest bond from their places in either grain. A hole's radius is the distance from its middle to the nearest nucleus. Counts are for one boundary.", "excess_volume_A3_per_A2": 0.25, "repeat_in_coincidence_cells": 1, "repeat's_area_A2": 28.1, "the_boundary's_plane_is": "no mirror or glide plane", "disturbed_atoms_per_nm2": 42.6, "net_bonds_missing_per_nm2": 21.3, "bonds_cut_in_separation_per_nm2": 28.4, "shortest_distances_A": {"bicrystal": {"Al–Al": 2.65, "Al–Ru": 2.41, "Ru–Ru": 2.57}, "bulk": {"Al–Al": 2.98, "Al–Ru": 2.58, "Ru–Ru": 2.98}}, "roomiest_hole's_radius_A": {"bicrystal": 2.05, "bulk": 1.67}}, "r²SCAN_sites": {"about": "The 12 most disturbed of the boundary's unlike sites, and then the bulk's.", "columns": ["element", "height_over_the_boundary_A", "in_each_repeat", "bonds", "shortest_bond_A", "mean_bond_A", "voronoi_volume_A3", "bader_charge_e"], "rows": [["Ru", -0.3, 1, 4, 2.41, 2.68, 15.1, -0.82], ["Al", 0.86, 1, 7, 2.5, 2.54, 13.5, 1.96], ["Ru", 0.61, 1, 8, 2.59, 2.77, 14.9, -1.34], ["Al", -1.51, 1, 7, 2.41, 2.5, 13.0, 2.07], ["Al", 1.96, 1, 6, 2.44, 2.55, 13.8, 1.6], ["Ru", 1.69, 1, 6, 2.5, 2.57, 13.3, -1.6], ["Al", -2.5, 1, 7, 2.44, 2.53, 13.3, 2.03], ["Al", -0.56, 1, 6, 2.46, 2.74, 15.2, 1.87], ["Ru", -1.16, 1, 8, 2.53, 2.61, 14.3, -2.13], ["Ru", 2.54, 1, 8, 2.52, 2.58, 13.9, -2.25], ["Ru", -3.16, 1, 8, 2.52, 2.58, 13.7, -2.08], ["Al", 2.64, 1, 9, 2.54, 2.66, 13.4, 2.12], ["Ru", "bulk", null, 8, 2.58, 2.58, 13.3, -2.12], ["Al", "bulk", null, 8, 2.58, 2.58, 13.3, 2.12]]}, "r²SCAN_other_forms": [{"repeat_in_coincidence_cells": 1, "boundary_energy_J_m2": 1.469, "excess_volume_A3_per_A2": 0.26}, {"repeat_in_coincidence_cells": 1, "boundary_energy_J_m2": 1.646, "excess_volume_A3_per_A2": 0.34}], "r²SCAN_structure": {"about": "The relaxed bicrystal, in Cartesian Å. One boundary lies at z = 12.52, and the other at about 0.", "cell": [[2.983, 0.0, 0.0], [0.0, 9.433, 0.0], [0.0, 0.0, 25.033]], "atoms": ["Ru 1.49 8.68 0.61", "Al 0.00 4.10 0.86", "Ru 1.49 5.92 1.69", "Al 0.00 0.98 1.96", "Ru 1.49 2.96 2.54", "Al 0.00 7.75 2.64", "Al 0.00 4.81 3.62", "Ru 1.49 0.10 3.68", "Ru 1.49 6.71 4.49", "Al 0.00 2.03 4.54", "Ru 1.49 3.87 5.49", "Al 0.00 8.55 5.55", "Al 0.00 5.79 6.37", "Ru 1.49 1.04 6.43", "Al 0.00 2.89 7.39", "Ru 1.49 7.62 7.41", "Ru 1.49 4.83 8.24", "Al 0.00 0.12 8.30", "Al 0.00 6.61 9.30", "Ru 1.49 1.99 9.35", "Al 0.00 3.95 10.01", "Ru 1.49 8.48 10.19", "Al 0.00 0.80 11.01", "Ru 1.49 5.61 11.35", "Al 0.00 7.65 11.96", "Ru 0.00 2.89 12.21", "Ru 1.49 0.75 13.13", "Al 0.00 5.33 13.38", "Ru 1.49 3.51 14.21", "Al 0.00 8.45 14.48", "Ru 1.49 6.47 15.05", "Al 0.00 1.68 15.15", "Al 0.00 4.63 16.14", "Ru 1.49 9.33 16.20", "Ru 1.49 2.72 17.00", "Al 0.00 7.40 17.05", "Ru 1.49 5.56 18.01", "Al 0.00 0.88 18.06", "Al 0.00 3.64 18.89", "Ru 1.49 8.39 18.95", "Al 0.00 6.54 19.91", "Ru 1.49 1.81 19.92", "Ru 1.49 4.61 20.76", "Al 0.00 9.32 20.82", "Al 0.00 2.82 21.82", "Ru 1.49 7.45 21.87", "Al 0.00 5.49 22.53", "Ru 1.49 0.95 22.70", "Al 0.00 8.63 23.53", "Ru 1.49 3.82 23.87", "Al 0.00 1.79 24.47", "Ru 0.00 6.54 24.73"]}, "notes_on_the_results": {"doubts": ["In r²SCAN, PBEsol and RPBE the cleaved cell is spin-polarised."]}, "run_times": ["search for the boundary's low forms, on the learned potential NEP89 (in LAMMPS) and the learned potential PET-MAD, 2 runs: 548 to 551 s each on 16 vCPUs (AMD EPYC).", "r²SCAN relaxation of the bulk, in our DFT code (2 atoms): 21 s on 16 vCPUs (AMD EPYC).", "r²SCAN relaxation of one form of the boundary, with single points of it and of the perfect crystal, in our DFT code, 4 runs (52 to 112 atoms): 70 to 151 s each on 16 vCPUs (AMD EPYC).", "choice of the supercell (156 atoms): 2 s on 16 vCPUs (AMD EPYC).", "r²SCAN relaxation of the boundary's supercell, in our DFT code, 2 runs (156 atoms): 52 to 86 s each on 16 vCPUs (AMD EPYC).", "search for the weakest cut, on the learned potential PET-MAD (52 atoms): 39 s on 16 vCPUs (AMD EPYC).", "r²SCAN relaxation and single point of the cleaved cell, in our DFT code, 2 runs (52 atoms): 841 to 1,252 s each on 16 vCPUs (AMD EPYC).", "r²SCAN single points of the bicrystal and the perfect crystal, in our DFT code, 3 runs (52 atoms): 223 to 384 s each on 16 vCPUs (AMD EPYC).", "PBEsol relaxation of the bulk, in our DFT code (2 atoms): 11 s on 16 vCPUs (AMD EPYC).", "PBEsol single points of the bicrystal and the perfect crystal, in our DFT code (52 atoms): 96 s on 16 vCPUs (AMD EPYC).", "PBEsol single point of the cleaved cell, in our DFT code (52 atoms): 124 s on 16 vCPUs (AMD EPYC).", "RPBE relaxation of the bulk, in our DFT code (2 atoms): 16 s on 16 vCPUs (AMD EPYC).", "RPBE single points of the bicrystal and the perfect crystal, in our DFT code (52 atoms): 109 s on 16 vCPUs (AMD EPYC).", "RPBE single point of the cleaved cell, in our DFT code (52 atoms): 176 s on 16 vCPUs (AMD EPYC)."]}